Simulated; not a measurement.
{"material": "amorphous Si₄₉Y₃₇La₁₄ oxide", "family": "silicate, aluminate and oxynitride glasses", "design": {"Al": 0, "Mg": 0, "Sr": 0, "La": 14, "Y": 37, "Sc": 0, "Ta": 0, "Ti": 0, "nitrogen": 0}, "nominal_atomic_percent": {"Si": 17.85, "Y": 13.48, "La": 5.1, "O": 63.57}, "method": "One small cell of this glass, which a learned potential quenched from the melt. r²SCAN in the DFT code relaxed the atoms without spin, in a cell whose volume the potential had set, and HSE06 was run on the result. A gap lies between a cell's highest filled and lowest empty levels at Γ, so tail and defect states count. The formation energy is from the elements' crystals and O₂ and N₂ molecules, with no correction. The quench is many orders of magnitude faster than any real melt's, and the glass has no hydrogen or pores, so a deposited film may be denser or lighter. This composition may crystallise or unmix when it is really melted.", "check_against_measurements": "None of these values has been checked against measurements.", "atoms_in_the_cell": {"La": 4, "O": 52, "Si": 14, "Y": 12}, "shows_crystalline_order": false, "formation_energy_ev_per_atom": -3.397, "r2scan_gap_ev": 4.483, "hse06_gap_ev": 5.652, "relaxation": {"converged": true, "steps": 6, "energy_change_ev": -0.106, "largest_force_left_ev_per_angstrom": 0.052}, "structure_from_the_learned_potential": {"cubic_cell_side_angstrom": 10.456, "positions_angstrom": {"La": [[9.83, 0.208, 5.311], [5.321, 4.202, 7.524], [0.516, 0.448, 10.068], [2.225, 4.024, 2.452]], "O": [[8.534, 1.944, 6.594], [5.52, 7.766, 2.633], [7.127, 10.298, 5.93], [6.414, 1.417, 8.057], [8.967, 5.439, 0.22], [10.052, 8.873, 9.111], [9.407, 2.868, 0.514], [0.979, 4.683, 0.18], [3.991, 10.369, 5.441], [6.059, 1.414, 3.312], [3.268, 1.554, 9.1], [8.448, 6.161, 4.736], [4.39, 4.972, 9.651], [1.708, 5.159, 4.535], [1.265, 6.748, 2.111], [4.327, 5.253, 5.331], [7.288, 4.195, 9.026], [2.405, 9.476, 8.706], [0.617, 8.623, 6.575], [8.743, 1.034, 9.203], [0.815, 2.307, 8.468], [10.212, 4.532, 2.483], [6.99, 6.848, 9.563], [6.405, 5.065, 0.925], [6.067, 4.029, 3.705], [2.226, 1.493, 6.452], [6.822, 5.835, 6.663], [7.43, 9.725, 2.483], [9.337, 4.739, 6.907], [4.432, 8.04, 8.194], [0.429, 6.599, 8.552], [4.419, 9.134, 0.201], [5.688, 8.014, 5.488], [2.127, 1.538, 1.556], [4.378, 3.198, 1.179], [9.748, 8.818, 3.696], [6.5, 1.101, 0.267], [8.818, 7.398, 7.114], [5.969, 2.373, 5.787], [6.926, 9.508, 9.19], [1.822, 0.62, 4.057], [9.122, 1.391, 3.785], [2.582, 6.432, 6.843], [2.964, 3.706, 7.636], [2.904, 7.47, 4.496], [3.822, 10.234, 2.587], [8.86, 7.896, 1.383], [9.538, 0.024, 1.405], [3.807, 2.414, 4.342], [1.577, 9.427, 1.653], [3.895, 5.593, 1.803], [2.651, 7.301, 10.182]], "Si": [[2.238, 0.194, 2.481], [7.047, 1.335, 6.523], [8.437, 5.917, 6.357], [3.039, 1.146, 5.085], [9.004, 9.239, 2.315], [7.2, 0.633, 9.317], [4.795, 4.707, 0.76], [3.486, 8.524, 9.448], [2.891, 6.001, 5.299], [10.275, 7.912, 7.81], [7.402, 5.39, 10.105], [2.364, 2.233, 7.951], [9.995, 4.306, 0.898], [5.503, 2.633, 4.183]], "Y": [[0.25, 7.271, 0.263], [5.707, 9.642, 4.026], [10.448, 6.482, 3.768], [3.244, 7.765, 2.094], [6.596, 8.365, 0.734], [4.276, 1.129, 0.528], [2.925, 8.657, 6.554], [9.2, 3.116, 8.361], [8.027, 1.622, 2.032], [2.276, 5.436, 8.841], [6.547, 8.096, 7.488], [6.058, 6.183, 4.256]]}}, "structure_relaxed_by_dft": {"cubic_cell_side_angstrom": 10.456, "positions_angstrom": {"La": [[9.849, 0.278, 5.319], [5.315, 4.181, 7.483], [0.499, 0.429, 10.061], [2.243, 4.037, 2.455]], "O": [[8.492, 1.985, 6.59], [5.533, 7.763, 2.638], [7.139, 10.303, 5.918], [6.393, 1.394, 8.062], [8.962, 5.41, 0.198], [10.04, 8.857, 9.168], [9.41, 2.842, 0.535], [0.968, 4.661, 0.166], [3.975, 10.35, 5.427], [6.081, 1.407, 3.309], [3.257, 1.591, 9.067], [8.433, 6.202, 4.75], [4.409, 4.962, 9.611], [1.724, 5.154, 4.539], [1.295, 6.721, 2.117], [4.329, 5.275, 5.362], [7.279, 4.191, 8.994], [2.397, 9.485, 8.771], [0.632, 8.67, 6.649], [8.742, 1.053, 9.175], [0.794, 2.288, 8.418], [10.205, 4.55, 2.476], [6.982, 6.844, 9.613], [6.405, 4.996, 0.913], [6.015, 4.034, 3.717], [2.222, 1.488, 6.427], [6.818, 5.857, 6.687], [7.461, 9.702, 2.542], [9.347, 4.793, 6.914], [4.414, 8.048, 8.2], [0.425, 6.604, 8.56], [4.435, 9.124, 0.204], [5.678, 8.022, 5.491], [2.139, 1.522, 1.526], [4.349, 3.195, 1.15], [9.804, 8.84, 3.728], [6.508, 1.065, 0.263], [8.818, 7.436, 7.123], [5.945, 2.351, 5.788], [6.965, 9.492, 9.179], [1.81, 0.621, 4.03], [9.192, 1.45, 3.769], [2.562, 6.447, 6.844], [2.929, 3.727, 7.584], [2.912, 7.466, 4.498], [3.825, 10.217, 2.587], [8.885, 7.856, 1.459], [9.532, 10.447, 1.411], [3.807, 2.393, 4.325], [1.583, 9.421, 1.646], [3.9, 5.591, 1.756], [2.655, 7.3, 10.197]], "Si": [[2.252, 0.191, 2.46], [7.026, 1.328, 6.529], [8.431, 5.952, 6.364], [3.032, 1.131, 5.058], [9.03, 9.217, 2.359], [7.205, 0.622, 9.311], [4.792, 4.692, 0.725], [3.486, 8.525, 9.469], [2.891, 6.012, 5.306], [10.271, 7.931, 7.844], [7.386, 5.364, 10.099], [2.344, 2.256, 7.916], [9.989, 4.287, 0.898], [5.5, 2.621, 4.178]], "Y": [[0.245, 7.24, 0.277], [5.696, 9.637, 4.034], [0.008, 6.486, 3.769], [3.252, 7.773, 2.085], [6.627, 8.393, 0.747], [4.267, 1.131, 0.493], [2.91, 8.668, 6.584], [9.191, 3.138, 8.326], [8.039, 1.593, 2.044], [2.271, 5.453, 8.833], [6.533, 8.096, 7.477], [6.067, 6.198, 4.272]]}}, "run_times": ["a learned potential's quench at 7 K/ps in LAMMPS, 4 melts to a run, 4 runs (398 to 401 atoms): 2,541 to 4,513 s each on 4 vCPUs (AMD EPYC, Intel Xeon).", "a learned potential's quench of 6 small cells in LAMMPS (77 atoms): 231 s on 4 vCPUs (AMD EPYC).", "r²SCAN relaxation, 6 runs (77 to 82 atoms): 21 to 130 s each on 16 vCPUs (AMD EPYC, Intel Xeon).", "r²SCAN single point, 6 runs (77 to 82 atoms): 6 to 14 s each on 16 vCPUs (AMD EPYC, Intel Xeon).", "HSE06 single point, 6 runs (77 to 82 atoms): 18 to 39 s each on 16 vCPUs (AMD EPYC, Intel Xeon)."]}